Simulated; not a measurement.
{"material": "amorphous Si₆₄Al₃₆ oxide", "family": "silicate, aluminate and oxynitride glasses", "design": {"Al": 36, "Mg": 0, "Sr": 0, "La": 0, "Y": 0, "Sc": 0, "Ta": 0, "Ti": 0, "nitrogen": 0}, "nominal_atomic_percent": {"Si": 22.7, "Al": 12.77, "O": 64.54}, "method": "One small cell of this glass, which a learned potential quenched from the melt. r²SCAN in the DFT code relaxed the atoms without spin, in a cell whose volume the potential had set, and HSE06 was run on the result. A gap lies between a cell's highest filled and lowest empty levels at Γ, so tail and defect states count. The formation energy is from the elements' crystals and O₂ and N₂ molecules, with no correction. The quench is many orders of magnitude faster than any real melt's, and the glass has no hydrogen or pores, so a deposited film may be denser or lighter. This composition may crystallise or unmix when it is really melted.", "check_against_measurements": "None of these values has been checked against measurements.", "atoms_in_the_cell": {"Al": 10, "O": 51, "Si": 18}, "shows_crystalline_order": false, "formation_energy_ev_per_atom": -2.965, "r2scan_gap_ev": 4.769, "hse06_gap_ev": 5.879, "relaxation": {"converged": true, "steps": 5, "energy_change_ev": -0.093, "largest_force_left_ev_per_angstrom": 0.022}, "structure_from_the_learned_potential": {"cubic_cell_side_angstrom": 10.375, "positions_angstrom": {"Al": [[6.693, 9.074, 4.67], [3.713, 7.109, 7.268], [3.947, 4.998, 4.93], [9.937, 0.682, 6.763], [8.802, 8.188, 2.318], [3.594, 0.117, 3.881], [6.62, 3.363, 5.23], [0.244, 8.592, 7.738], [0.795, 7.254, 0.382], [1.072, 2.031, 3.226]], "O": [[3.582, 3.388, 5.346], [2.62, 2.37, 7.585], [2.5, 7.648, 1.138], [7.947, 6.235, 6.166], [3.301, 8.602, 6.48], [6.355, 2.414, 6.634], [8.286, 3.854, 5.204], [7.798, 8.791, 1.028], [9.142, 9.601, 7.578], [2.788, 6.021, 5.966], [8.357, 9.206, 3.758], [3.085, 1.643, 10.366], [7.235, 6.372, 0.234], [8.273, 6.595, 2.66], [6.206, 4.899, 2.14], [1.148, 10.126, 7.082], [4.214, 5.782, 0.666], [2.845, 1.42, 2.773], [0.103, 5.341, 5.38], [9.847, 1.997, 7.801], [9.055, 0.795, 5.299], [3.535, 0.146, 8.246], [6.145, 7.458, 4.598], [5.22, 8.16, 0.328], [5.049, 2.308, 8.858], [5.191, 1.187, 1.703], [10.114, 3.423, 9.924], [0.674, 7.582, 6.429], [5.356, 6.674, 7.023], [6.859, 9.399, 6.34], [3.852, 5.487, 3.288], [1.265, 2.224, 5.015], [5.843, 2.559, 3.906], [2.667, 9.188, 3.289], [7.152, 8.38, 8.858], [1.487, 6.98, 3.877], [3.346, 7.184, 8.986], [6.996, 0.565, 8.451], [0.659, 3.28, 2.097], [9.366, 4.572, 7.611], [0.461, 8.046, 9.316], [5.451, 10.275, 3.895], [10.346, 0.671, 3.038], [7.646, 3.035, 8.908], [8.652, 4.359, 1.419], [5.731, 4.942, 5.27], [4.001, 3.498, 1.604], [0.26, 8.191, 1.945], [7.696, 1.066, 2.904], [3.191, 0.69, 5.61], [0.531, 5.612, 0.75]], "Si": [[7.599, 5.56, 1.632], [8.948, 0.432, 3.757], [7.478, 9.55, 7.795], [2.803, 10.025, 6.913], [6.852, 7.956, 0.022], [6.359, 6.405, 5.799], [4.591, 4.937, 1.983], [1.238, 6.492, 5.422], [2.586, 2.324, 5.921], [1.78, 8.024, 2.694], [9.028, 4.979, 6.065], [6.528, 2.102, 8.182], [10.225, 4.164, 1.001], [6.116, 1.254, 3.059], [3.882, 7.235, 0.115], [9.246, 3.255, 8.573], [3.56, 1.689, 8.788], [3.757, 1.948, 1.447]]}}, "structure_relaxed_by_dft": {"cubic_cell_side_angstrom": 10.375, "positions_angstrom": {"Al": [[6.691, 9.066, 4.679], [3.737, 7.126, 7.278], [3.964, 5.008, 4.943], [9.917, 0.681, 6.757], [8.793, 8.175, 2.328], [3.601, 0.119, 3.867], [6.635, 3.364, 5.233], [0.216, 8.582, 7.761], [0.778, 7.243, 0.384], [1.049, 2.037, 3.217]], "O": [[3.559, 3.395, 5.323], [2.627, 2.365, 7.57], [2.491, 7.628, 1.142], [7.963, 6.231, 6.15], [3.323, 8.614, 6.475], [6.366, 2.395, 6.621], [8.302, 3.843, 5.189], [7.788, 8.784, 1.041], [9.124, 9.587, 7.553], [2.806, 6.024, 5.987], [8.351, 9.209, 3.76], [3.092, 1.672, 10.357], [7.224, 6.368, 0.245], [8.304, 6.572, 2.649], [6.209, 4.916, 2.177], [1.139, 10.113, 7.068], [4.23, 5.78, 0.667], [2.843, 1.419, 2.763], [0.123, 5.327, 5.373], [9.84, 1.991, 7.789], [9.025, 0.81, 5.296], [3.528, 0.139, 8.253], [6.149, 7.45, 4.585], [5.214, 8.161, 0.309], [5.057, 2.297, 8.849], [5.197, 1.202, 1.694], [10.13, 3.431, 9.906], [0.69, 7.56, 6.473], [5.386, 6.722, 7.037], [6.822, 9.387, 6.351], [3.866, 5.507, 3.305], [1.245, 2.226, 5.014], [5.846, 2.566, 3.899], [2.678, 9.185, 3.283], [7.15, 8.37, 8.859], [1.49, 6.993, 3.904], [3.332, 7.188, 8.992], [7.005, 0.568, 8.452], [0.643, 3.271, 2.08], [9.376, 4.564, 7.596], [0.432, 8.068, 9.345], [5.457, 10.289, 3.883], [10.345, 0.659, 3.036], [7.652, 3.046, 8.889], [8.628, 4.322, 1.402], [5.737, 4.949, 5.308], [3.982, 3.509, 1.64], [0.266, 8.184, 1.959], [7.709, 1.083, 2.899], [3.188, 0.692, 5.603], [0.49, 5.617, 0.766]], "Si": [[7.604, 5.544, 1.628], [8.943, 0.43, 3.757], [7.462, 9.548, 7.8], [2.786, 10.022, 6.903], [6.853, 7.945, 0.027], [6.379, 6.415, 5.805], [4.605, 4.95, 1.998], [1.246, 6.489, 5.443], [2.578, 2.332, 5.915], [1.78, 8.018, 2.694], [9.039, 4.968, 6.056], [6.544, 2.103, 8.169], [10.202, 4.156, 0.988], [6.124, 1.273, 3.044], [3.888, 7.232, 0.122], [9.25, 3.257, 8.564], [3.574, 1.684, 8.78], [3.766, 1.966, 1.442]]}}, "run_times": ["a learned potential's quench at 7 K/ps in LAMMPS, 4 melts to a run, 4 runs (398 to 403 atoms): 3,020 to 3,591 s each on 4 vCPUs (AMD EPYC, Intel Xeon).", "a learned potential's quench of 6 small cells in LAMMPS (79 atoms): 201 s on 4 vCPUs (Intel Xeon).", "r²SCAN relaxation, 6 runs (79 atoms): 16 to 26 s each on 16 vCPUs (AMD EPYC, Intel Xeon).", "r²SCAN single point, 6 runs (79 atoms): 4 to 8 s each on 16 vCPUs (AMD EPYC, Intel Xeon).", "HSE06 single point, 6 runs (79 atoms): 10 to 20 s each on 16 vCPUs (AMD EPYC, Intel Xeon)."]}